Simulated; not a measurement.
{"series": "Wet etching by OH⁻, with 4 further water molecules: Si–H, with H or SiH₃ on the centre", "what_changes": "the number of SiH₃ groups on the centre", "about": "These values are gathered from the members' own records, and the series may have further members that aren't given here. A pair of members is compared in the methods that have both. The methods disagree on it if two put it in opposite orders, each by more than any stated margin, and it's otherwise too close to tell if one is within that margin. Signs are counted likewise. A percentage is null where the mean size is within the margin. Agreement between methods doesn't show that they're right.", "quantities": [{"quantity": "the free-energy barrier at 25 °C, in kJ/mol, as the largest rise from the separate reactants, their complex or an intermediate", "methods_and_checks": ["Each cluster is a free molecule, whose name gives the bond that breaks after a dash, or as atoms 1 and 2 of its SMILES, and one step's rate isn't a film's etch rate. The functionals' values are def2-TZVPD single points by PySCF 2.15.1, in SMD water unless another continuum is named, on B3LYP-D4's structures, which a learned potential proposed, and with B3LYP-D4's vibrations. Any CCSD(T) is Psi4 1.11's DLPNO, with MP2's correction to the basis limit and ωB97M-V's solvation. The separate reactants are the cluster alone, and the etchant with its waters, each at 1 mol/L but for water, which is pure. Every method's barrier is along the path whose top is the lowest found by ωB97M-V, though it may start from a minimum beside that path, and every method's highest free energy is on that same path, which needn't be the lowest by the other methods. These calculations missed their check against measurements. ωB97M-V's barriers are 13 kJ/mol (17%) off on average for molecules in water, and order 49 of 53 clearly different pairs rightly, but its differences are about as far off as the measured ones are large. Against films' etch rates it's 27 kJ/mol (30%) off for Si, Ge and their compounds, and 44 (54%) too low for metals' oxides. It orders only 24 of 35 clear pairs of films rightly, and wrongly makes nitride faster than silica in dilute HF, and Ge slower than Si in H₂O₂.", "Water's own path also runs in such a bath, so a barrier above water's doesn't mean that this etchant slows the step."], "members": [{"member": "SiH(SiH₃)₂–H", "note": "Associative.", "ωB97M-V": 75.6, "PBE0-D3(BJ)": 69.7, "r²SCAN-D4": 70.0, "LC-ωPBE-D3(BJ)": 81.9, "CCSD(T)": 88.7, "ωB97M-V in C-PCM": 69.8}, {"member": "Si(SiH₃)₃–H", "note": "Associative.", "ωB97M-V": 82.4, "PBE0-D3(BJ)": 74.3, "r²SCAN-D4": 70.1, "LC-ωPBE-D3(BJ)": 85.2, "CCSD(T)": 97.0, "ωB97M-V in C-PCM": 78.7}], "agreement": {"margin": 4.0, "all methods": {"on_each_member's_sign": {"agree": 2, "disagree": 0}, "on_each_pair's_order": {"agree": 0, "disagree": 0, "too_close_to_tell": 1}}, "PBE0-D3(BJ) against ωB97M-V": {"on_each_member's_sign": {"agree": 2, "disagree": 0}, "on_each_pair's_order": {"agree": 1, "disagree": 0}, "mean_difference": -7.0, "mean_absolute_difference_as_percent_of_the_mean_size": 8.9, "mean_absolute_difference_in_changes_between_members_as_percent_of_their_mean_size": 32.4}, "r²SCAN-D4 against ωB97M-V": {"on_each_member's_sign": {"agree": 2, "disagree": 0}, "on_each_pair's_order": {"agree": 0, "disagree": 0, "too_close_to_tell": 1}, "mean_difference": -8.95, "mean_absolute_difference_as_percent_of_the_mean_size": 11.3, "mean_absolute_difference_in_changes_between_members_as_percent_of_their_mean_size": 98.5}, "LC-ωPBE-D3(BJ) against ωB97M-V": {"on_each_member's_sign": {"agree": 2, "disagree": 0}, "on_each_pair's_order": {"agree": 0, "disagree": 0, "too_close_to_tell": 1}, "mean_difference": 4.55, "mean_absolute_difference_as_percent_of_the_mean_size": 5.8, "mean_absolute_difference_in_changes_between_members_as_percent_of_their_mean_size": 51.5}, "CCSD(T) against ωB97M-V": {"on_each_member's_sign": {"agree": 2, "disagree": 0}, "on_each_pair's_order": {"agree": 1, "disagree": 0}, "mean_difference": 13.9, "mean_absolute_difference_as_percent_of_the_mean_size": 17.5, "mean_absolute_difference_in_changes_between_members_as_percent_of_their_mean_size": 22.1}, "ωB97M-V in C-PCM against ωB97M-V": {"on_each_member's_sign": {"agree": 2, "disagree": 0}, "on_each_pair's_order": {"agree": 1, "disagree": 0}, "mean_difference": -4.75, "mean_absolute_difference_as_percent_of_the_mean_size": 6.0, "mean_absolute_difference_in_changes_between_members_as_percent_of_their_mean_size": 30.9}}}, {"quantity": "the path's highest free energy above the separate reactants at 25 °C, in kJ/mol", "methods_and_checks": ["Each cluster is a free molecule, whose name gives the bond that breaks after a dash, or as atoms 1 and 2 of its SMILES, and one step's rate isn't a film's etch rate. The functionals' values are def2-TZVPD single points by PySCF 2.15.1, in SMD water unless another continuum is named, on B3LYP-D4's structures, which a learned potential proposed, and with B3LYP-D4's vibrations. Any CCSD(T) is Psi4 1.11's DLPNO, with MP2's correction to the basis limit and ωB97M-V's solvation. The separate reactants are the cluster alone, and the etchant with its waters, each at 1 mol/L but for water, which is pure. Every method's barrier is along the path whose top is the lowest found by ωB97M-V, though it may start from a minimum beside that path, and every method's highest free energy is on that same path, which needn't be the lowest by the other methods. These calculations missed their check against measurements. ωB97M-V's barriers are 13 kJ/mol (17%) off on average for molecules in water, and order 49 of 53 clearly different pairs rightly, but its differences are about as far off as the measured ones are large. Against films' etch rates it's 27 kJ/mol (30%) off for Si, Ge and their compounds, and 44 (54%) too low for metals' oxides. It orders only 24 of 35 clear pairs of films rightly, and wrongly makes nitride faster than silica in dilute HF, and Ge slower than Si in H₂O₂.", "Water's own path also runs in such a bath, so a barrier above water's doesn't mean that this etchant slows the step."], "members": [{"member": "SiH(SiH₃)₂–H", "ωB97M-V": 75.6, "PBE0-D3(BJ)": 69.7, "r²SCAN-D4": 70.0, "LC-ωPBE-D3(BJ)": 81.9, "CCSD(T)": 88.7, "ωB97M-V in C-PCM": 69.8}, {"member": "Si(SiH₃)₃–H", "ωB97M-V": 82.4, "PBE0-D3(BJ)": 74.3, "r²SCAN-D4": 70.1, "LC-ωPBE-D3(BJ)": 85.2, "CCSD(T)": 97.0, "ωB97M-V in C-PCM": 78.7}], "agreement": {"margin": 4.0, "all methods": {"on_each_member's_sign": {"agree": 2, "disagree": 0}, "on_each_pair's_order": {"agree": 0, "disagree": 0, "too_close_to_tell": 1}}, "PBE0-D3(BJ) against ωB97M-V": {"on_each_member's_sign": {"agree": 2, "disagree": 0}, "on_each_pair's_order": {"agree": 1, "disagree": 0}, "mean_difference": -7.0, "mean_absolute_difference_as_percent_of_the_mean_size": 8.9, "mean_absolute_difference_in_changes_between_members_as_percent_of_their_mean_size": 32.4}, "r²SCAN-D4 against ωB97M-V": {"on_each_member's_sign": {"agree": 2, "disagree": 0}, "on_each_pair's_order": {"agree": 0, "disagree": 0, "too_close_to_tell": 1}, "mean_difference": -8.95, "mean_absolute_difference_as_percent_of_the_mean_size": 11.3, "mean_absolute_difference_in_changes_between_members_as_percent_of_their_mean_size": 98.5}, "LC-ωPBE-D3(BJ) against ωB97M-V": {"on_each_member's_sign": {"agree": 2, "disagree": 0}, "on_each_pair's_order": {"agree": 0, "disagree": 0, "too_close_to_tell": 1}, "mean_difference": 4.55, "mean_absolute_difference_as_percent_of_the_mean_size": 5.8, "mean_absolute_difference_in_changes_between_members_as_percent_of_their_mean_size": 51.5}, "CCSD(T) against ωB97M-V": {"on_each_member's_sign": {"agree": 2, "disagree": 0}, "on_each_pair's_order": {"agree": 1, "disagree": 0}, "mean_difference": 13.9, "mean_absolute_difference_as_percent_of_the_mean_size": 17.5, "mean_absolute_difference_in_changes_between_members_as_percent_of_their_mean_size": 22.1}, "ωB97M-V in C-PCM against ωB97M-V": {"on_each_member's_sign": {"agree": 2, "disagree": 0}, "on_each_pair's_order": {"agree": 1, "disagree": 0}, "mean_difference": -4.75, "mean_absolute_difference_as_percent_of_the_mean_size": 6.0, "mean_absolute_difference_in_changes_between_members_as_percent_of_their_mean_size": 30.9}}}]}